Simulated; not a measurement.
{"property": "how strain changes a point defect's energies", "host": "rhombohedral LaAlO3", "formula": "LaAlO3", "defect": "F on a site of O paired with N on a site of O", "symbol": "F_O–N_O", "method": "Plane-wave PAW DFT, in a supercell of 160 sites with one k-point away from Γ, Gaussian smearing of 0.01 eV and no symmetry, at 0 K and without vibrations, dispersion or spin–orbit coupling. Each charge starts from its own lowest site, structure and spin, which a search of many sites, rebonded shapes and random moves had found in r²SCAN and HSE06, without strain and with an older build. HSE06 relaxed the atoms to 0.005 eV/Å without strain, and to 0.01 at each strain of the series. DD-r²SCAN and r²SCAN each moved the atoms again, without strain. Each method has its own lattice and elastic constants, and its cutoff's middle is 510 eV in HSE06, 570 eV in DD-r²SCAN and 570 eV in r²SCAN. DD-r²SCAN is a dielectric-dependent global hybrid on r²SCAN, whose 22.6% of exact exchange is the inverse of r²SCAN's optical permittivity. Each relaxed cell was searched for lower electronic states, with an open shell's net spin held. A strained one starts from the unstrained structure and magnetic order, so another form may come lower under strain. Dipoles come from the stress less the perfect supercell's, averaged over the defect's own symmetry. Charged formation energies have Kumagai and Oba's correction, with r²SCAN's static permittivity and its slope in the strain. Their dipoles take the band edge's own slope, in place of the program's estimated offset.", "known_error": "Against measurements, and as a share of their mean size, HSE06 missed the volumes of 12 dopants in Si, Ge, GaAs and diamond by 20% on average, the pressure shifts of 16 levels in Si, Ge, GaAs and InP by 19%, and the traceless dipoles of 6 defects in Si and diamond by 26%, with every clear sign right. Most of those levels' shifts are largely the band's own. No other host was checked, and so no oxide or nitride.", "definitions": "Strain and stress are positive in tension. The conventional cell's a lies along x and its b in the plane of x and y, and tensors are listed as xx, yy, zz, yz, xz and xy. The elastic dipole is minus the formation energy's slope in the strain, with the atoms' chemical potentials fixed. The relaxation volume is that energy's slope in the pressure, where 1 Å³ is 6.24 meV/GPa. It's the crystal's change of volume at a fixed number of sites. An atom's listed neighbours are only its nearest, and may leave out bonds that are over about a tenth longer. A charged defect's values depend on where its electrons go, and have the Fermi level tied to the valence band's top unless they name the conduction band. Where a strain splits either edge, dipoles and slopes take its mean, while the series takes the highest valence state and the lowest conduction one. Under biaxial strain the crystal is a film on the named plane with a free face, and under uniaxial stress a bar along the named direction with free sides, both by linear elasticity. Slopes are for the printed orientation under each equivalent plane or direction. The series takes at each sign the one that lowers the energy most, as if the defect could turn. Each charge is oriented and turned by itself, so the difference of two charges' printed slopes needn't be a level's. The values hold only for the printed form and its copies under the host's symmetry. Any form on an unlike site or along an unlike bond wasn't strained, though it can lie close in energy and have slopes of the other sign.", "notes": ["This host's stress is far from linear in a strain of 1%, so its elastic constants, and the volumes and slopes that rest on them, are rough.", "By the search it can also take the charge +2, +3, +4 and +5, at which it wasn't strained.", "All the methods share a supercell and k-point that needn't have the host's symmetry. Where an unpaired electron has nearly equal orbitals to choose from, that can pick one or turn the dipole.", "At a biaxial strain of -2% in HSE06, the charge +1 may have changed its form, as its energy is 228 meV higher than the stresses account for.", "The series has no value for the charge +1 at a biaxial strain of -1%, since the whole supercell distorted, so the strained host may not be stable around it.", "At a biaxial strain of -2% in HSE06, the charge 0 may have changed its form, as its energy is 233 meV higher than the stresses account for.", "The series has no value for the charge 0 at a biaxial strain of -1%, since the whole supercell distorted, so the strained host may not be stable around it."], "host_crystal": {"space_group": "R-3c", "a_b_c_Å": {"HSE06": [5.359, 5.359, 13.07], "DD-r²SCAN": [5.341, 5.341, 13.046], "r²SCAN": [5.369, 5.369, 13.111]}, "volume_per_atom_Å3": {"HSE06": 10.83, "DD-r²SCAN": 10.74, "r²SCAN": 10.91}, "bulk_modulus_GPa": {"HSE06": 200, "DD-r²SCAN": 211, "r²SCAN": 200}, "elastic_constants_in_HSE06_GPa": {"C11": 333, "C12": 166, "C13": 95, "C14": 47, "C24": -47, "C33": 425, "C44": 115, "C56": 47, "C66": 83}, "band_gap_eV": {"HSE06": 5.46, "DD-r²SCAN": 6.22, "r²SCAN": 4.39}, "gap_under_pressure_meV_per_GPa": {"HSE06": -9.1, "DD-r²SCAN": -8.3, "r²SCAN": -5.9}, "dipole_to_add_per_unit_charge_for_the_conduction_band_in_HSE06_eV": [-3.9, -3.9, 2.6, 0.0, 0.0, 0.0]}, "states": [{"charge": 1, "net_spin_μB": 1, "structure_in_HSE06": {"point_group_within_0.04_Å": "1", "in_words": "One N has 2 Al at 1.91 to 1.96 Å and 3 La at 2.61 to 2.73 Å, and lies on a site of O, which in the perfect crystal has 6 neighbours at a mean 2.42 Å. One F has 2 Al at 1.96 to 2.09 Å and 3 La at 2.60 to 2.81 Å, and lies on a site of O, which in the perfect crystal has 6 neighbours at a mean 2.42 Å. The largest moments, in μB, are 0.67 on N.", "nearest_atoms_Å": ["N -0.68 0.32 1.11", "F 0.69 -0.30 -1.11", "Al -0.65 -1.31 0.12", "Al -0.58 1.91 2.25", "Al 2.19 0.37 -2.19", "La -0.60 1.96 -1.03", "La -3.29 0.34 1.18", "La -0.60 -1.24 -3.27", "La -0.59 -1.23 3.37", "La 2.14 0.38 1.19"]}, "Bader_charges_and_volumes_in_HSE06": "N -1.59 e and 12.8 Å³; F -0.91 e and 10.2 Å³; the perfect host's Al +2.59 e and 3.1 Å³; the perfect host's La +2.19 e and 16.3 Å³; the perfect host's O -1.59 e and 11.6 Å³", "elastic_dipole_eV": {"HSE06": [3.1, 6.3, 4.1, 0.6, -1.9, 0.7], "DD-r²SCAN": [3.3, 5.9, 4.1, 0.6, -1.8, 0.8], "r²SCAN": [3.0, 5.8, 3.8, 0.5, -1.9, 0.7]}, "relaxation_volume_Å3": {"HSE06": 3.6, "DD-r²SCAN": 3.4, "r²SCAN": 3.4}, "relaxation_volume_with_the_Fermi_level_at_the_conduction_band_Å3": {"HSE06": 2.1, "DD-r²SCAN": 2.0, "r²SCAN": 2.4}, "slopes_of_the_formation_energy": {"meV_per_%_of_biaxial_strain": {"(0 0 1)": {"HSE06": -75, "DD-r²SCAN": -74, "r²SCAN": -71}}, "meV_per_%_of_strain_under_uniaxial_stress": {"[1 0 0]": {"HSE06": 12, "DD-r²SCAN": 6, "r²SCAN": 9}, "[1 1 0]": {"HSE06": -50, "DD-r²SCAN": -50, "r²SCAN": -48}, "[0 1 0]": {"HSE06": -12, "DD-r²SCAN": -9, "r²SCAN": -9}}}}, {"charge": 0, "net_spin_μB": 0, "structure_in_HSE06": {"point_group_within_0.1_Å": "1", "in_words": "One F has 2 Al at 1.95 to 2.07 Å and 3 La at 2.59 to 2.78 Å, and lies on a site of O, which in the perfect crystal has 6 neighbours at a mean 2.42 Å. One N has 2 Al at 1.88 to 1.91 Å and 4 La at 2.51 to 2.76 Å, and lies on a site of O, which in the perfect crystal has 6 neighbours at a mean 2.42 Å.", "nearest_atoms_Å": ["F 1.36 0.12 0.02", "N -1.36 -0.16 -0.02", "Al -0.07 -0.89 1.14", "Al -2.66 0.72 -1.10", "Al 2.78 0.75 -1.16", "La -2.65 -2.31 -0.02", "La -0.06 -0.81 -2.18", "La -0.08 2.28 -0.02", "La -2.64 0.72 2.11", "La 2.73 0.74 2.23"]}, "Bader_charges_and_volumes_in_HSE06": "F -0.92 e and 10.1 Å³; N -2.10 e and 13.2 Å³", "elastic_dipole_eV": {"HSE06": [4.7, 2.9, 4.7, -1.1, 2.4, -2.4], "DD-r²SCAN": [4.7, 3.1, 4.5, -1.0, 2.3, -2.0], "r²SCAN": [4.5, 2.9, 4.2, -1.0, 2.0, -1.7]}, "relaxation_volume_Å3": {"HSE06": 3.3, "DD-r²SCAN": 3.1, "r²SCAN": 3.1}, "slopes_of_the_formation_energy": {"meV_per_%_of_biaxial_strain": {"(0 0 1)": {"HSE06": -55, "DD-r²SCAN": -58, "r²SCAN": -55}}, "meV_per_%_of_strain_under_uniaxial_stress": {"[1 0 0]": {"HSE06": -33, "DD-r²SCAN": -32, "r²SCAN": -31}, "[1 1 0]": {"HSE06": 43, "DD-r²SCAN": 34, "r²SCAN": 30}, "[0 1 0]": {"HSE06": -47, "DD-r²SCAN": -43, "r²SCAN": -37}}}}], "levels": [{"transition": "(+1/0)", "notes": ["These charges' lowest forms are different centres, on unlike sites, along unlike axes or with their parts exchanged. So this level and its shifts hold only if the defect can move from one to the other."], "above_the_valence_band_eV": {"HSE06": 1.88, "DD-r²SCAN": 2.45, "r²SCAN": 1.19}, "growth_of_its_distance_from_the_valence_band_meV_per_GPa": {"HSE06": -2, "DD-r²SCAN": -2, "r²SCAN": -2}, "growth_of_its_distance_from_the_conduction_band_meV_per_GPa": {"HSE06": -7, "DD-r²SCAN": -7, "r²SCAN": -4}}], "agreement_of_the_methods": "Each of the defect's volumes and slopes has 3 methods. Of the 12 that aren't close to zero, they agree on every sign, and their range is a median 11% of the largest size. With r²SCAN in a supercell of 330 sites with its own shape and k-point, the relaxation volume of the charge +1 is 3.3 Å³ against 3.4, which differs by 0% of the host's volume per atom. Its dipole's components change by up to 0.3 eV and its principal values by 0.2, of at most 6.0. With r²SCAN in a supercell of 330 sites with its own shape and k-point, the relaxation volume of the charge 0 is 3.1 Å³ against 3.1, which differs by 0% of the host's volume per atom. Its dipole's components change by up to 0.3 eV and its principal values by 0.1, of at most 7.2.", "series_in_HSE06": {"hydrostatic_pressure": {"volume_change_%": [-1.5, 0.0, 1.5], "pressure_GPa": [3.1, 0.0, -2.89], "band_gap_eV": [5.426, 5.456, 5.486], "charge_+1": {"change_in_formation_energy_meV": [67, 0, -68], "the_same_at_the_conduction_band_meV": [37, 0, -39], "mean_distance_from_N_to_its_2_nearest_Al_Å": [1.924, 1.935, 1.946], "mean_distance_from_F_to_its_2_nearest_Al_Å": [2.005, 2.023, 2.041]}, "charge_0": {"change_in_formation_energy_meV": [61, 0, -62], "mean_distance_from_F_to_its_2_nearest_Al_Å": [1.997, 2.014, 2.032], "mean_distance_from_N_to_its_2_nearest_Al_Å": [1.883, 1.892, 1.901]}, "(+1/0)_between_different_centres_above_the_valence_band_eV": [1.871, 1.877, 1.883]}, "biaxial_strain_on_(0 0 1)": {"strain_%": [-2.0, -1.0, 0.0, 1.0, 2.0], "stress_GPa": [-9.81, -4.72, 0.0, 4.4, 8.5], "volume_change_per_unit_strain": 1.55, "band_gap_eV": [5.244, 5.36, 5.456, 5.516, 5.526], "rise_of_the_valence_top_beyond_its_mean_slope_meV": [13, 3, 0, 23, 87], "charge_+1": {"change_in_formation_energy_meV": [161, null, 0, -60, -88], "the_same_at_the_conduction_band_meV": [-52, null, 0, 0, -18], "mean_distance_from_N_to_its_2_nearest_Al_Å": [1.913, null, 1.935, 1.95, 1.964], "mean_distance_from_F_to_its_2_nearest_Al_Å": [1.984, null, 2.023, 2.042, 2.065]}, "charge_0": {"change_in_formation_energy_meV": [127, null, 0, -59, -123], "mean_distance_from_F_to_its_2_nearest_Al_Å": [1.974, null, 2.014, 2.034, 2.056], "mean_distance_from_N_to_its_2_nearest_Al_Å": [1.877, null, 1.892, 1.901, 1.909]}, "(+1/0)_between_different_centres_above_the_valence_band_eV": [1.843, null, 1.877, 1.877, 1.842]}, "uniaxial_stress_along_[1 0 0]_unless_another_is_named": {"strain_%": [-1.0, 0.0, 1.0], "stress_GPa": [-2.82, 0.0, 3.0], "volume_change_per_unit_strain": 0.34, "band_gap_eV": [4.99, 5.456, 5.163], "rise_of_the_valence_top_beyond_its_mean_slope_meV": [78, 0, 32], "charge_+1": {"direction": ["[1 0 0]", null, "[1 1 0]"], "change_in_formation_energy_meV": [73, 0, -12], "the_same_at_the_conduction_band_meV": [-393, 0, -305], "mean_distance_from_N_to_its_2_nearest_Al_Å": [1.942, 1.935, 1.947], "mean_distance_from_F_to_its_2_nearest_Al_Å": [2.015, 2.023, 2.037]}, "charge_0": {"direction": ["[1 1 0]", null, "[0 1 0]"], "change_in_formation_energy_meV": [-37, 0, -30], "mean_distance_from_F_to_its_2_nearest_Al_Å": [2.006, 2.014, 2.003], "mean_distance_from_N_to_its_2_nearest_Al_Å": [1.899, 1.892, 1.899]}, "(+1/0)_between_different_centres_above_the_valence_band_eV": [1.767, 1.877, 1.86]}}, "run_times": ["HSE06 relaxation and search for lower states of the perfect supercell, in the DFT code (160 atoms): 37 s on one H200.", "HSE06 relaxation and search for lower states, in the DFT code, 2 runs (160 atoms): 33 to 37 s each on one H100.", "HSE06 relaxations and searches for lower states under strain of the perfect supercell, in the DFT code, 5 runs (160 atoms): 50 to 96 s each on one H200.", "HSE06 relaxations and searches for lower states under strain, in the DFT code, 2 runs (160 atoms): 250 to 336 s each on one H100.", "DD-r²SCAN relaxation and search for lower states of the perfect supercell, in the DFT code (160 atoms): 49 s on one H200.", "DD-r²SCAN relaxation and search for lower states, in the DFT code, 2 runs (160 atoms): 40 to 50 s each on one H100.", "r²SCAN relaxation and search for lower states of the perfect supercell, in the DFT code (160 atoms): 339 s on 8 vCPUs (AMD EPYC).", "r²SCAN relaxation and search for lower states, in the DFT code, 2 runs (160 atoms): 232 to 335 s each on 8 vCPUs (AMD EPYC 9755).", "r²SCAN relaxation and search for lower states of the perfect supercell, in the DFT code (330 atoms): 1,852 s on 16 vCPUs (Intel Xeon).", "r²SCAN relaxation and search for lower states, in the DFT code, 2 runs (330 atoms): 937 to 1,057 s each on 16 vCPUs (Intel Xeon 6975P-C, Intel Xeon Platinum 8488C)."]}